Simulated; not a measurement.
{"material": "P-6m2 WN(10-10) on I4/mcm CsN₃(110)", "family": "metals on semiconductors and insulators", "design": {"substrate": "CsN3", "film": "WN", "fit": 1}, "method": "One abrupt interface between two stoichiometric slabs in vacuum, at 0 K, with the film strained to the substrate. Indices are on the axes of each space group's standard setting. Each crystal was relaxed beforehand in r²SCAN+rVV10 in VASP. The learned potential PET-MAD ranked its faces and endings, and with D3 chose the arrangement, and but for magnetic metals and some other magnets set the film's thinning and inner displacements and each slab's far face, which DFT holds as they are. r²SCAN+rVV10 in our DFT code (PAW, 480 eV, dipole correction) relaxed up to 6 Å on each side of the interface, and the same atoms of each slab alone, for up to three pairs of endings. The values are those of the pair with the highest work of separation less the cost of its two cuts, which is the potential's less what the bare slabs gain in DFT. Band edges are those of the unstrained bulk crystals in HSE06, plus any spin–orbit shift from r²SCAN in VASP, lined up by the atoms' potentials in each slab's middle, and followed to the interface along any field there.", "check_against_measurements": {"summary": "The barriers were compared with published measurements on 249 pairs, whatever face was measured and with a pair's two barriers related by its measured gap, and were 0.45 eV off for electrons and 0.53 for holes (root mean square), with the largest misses on wide gaps. Their differences between two substrates under one metal beat predicting none, though for electrons only narrowly without the gaps of over 5 eV, but those between two metals on one substrate didn't: they were 0.44 eV off against 0.38, though 70% of those measured at 0.2 eV or more had the right sign. The works were compared with those of 62 pairs, mostly from liquid drops on ceramics or glass and then raised by 28% (the median by which the solid metals' calculated surface energies exceed their liquids' measured surface tensions), and were 0.76 J/m² too high on average, most of all on nitrides, SiC and diamond, and their differences were worse than predicting none (1.04 against 0.54 J/m²). The dipole is unchecked. Where two metals' barriers were calculated to differ by 0.65 eV or more, the measured difference was typically a third of that, so a ranking of metals is the calculation's, and may not hold in real contacts. The 25 electron barriers that were calculated at 0.6 eV or less, with 1.5 eV or more for holes, were 0.5 eV too low on average. About a fifth of the library was added after this comparison: most of its magnets, ordered alloys and semimetals, every crystal of over 24 atoms, and those with Pr, Nd or a noble gas. Eleven electron barriers with those metals, seven of them Cr's, were then 0.77 eV off, or 0.43 without Cr on BN, which was 2.2 eV too low. Three more were stopped unfinished.", "properties": {"electron barrier": {"bar": "missed, with an error in a change of substrate of 0.63 eV, against a bar of 0.40 and 1.31 for predicting no change", "least_change_taken_as_resolved": "0.65 eV"}, "hole barrier": {"bar": "missed, with an error in a change of substrate of 0.80 eV, against a bar of 0.40 and 1.71 for predicting no change", "least_change_taken_as_resolved": "0.8 eV"}}, "failed": {"a barrier's change between two metals on one substrate": "an error of 0.44 eV, against a bar of 0.40 and 0.38 for predicting no change", "work of separation": "an error in a change of 1.04 J/m², against a bar of 0.45 and 0.54 for predicting no change"}}, "known_limit": "Against measurements of liquid metals on crystals with a gap, this method's works of separation did worse than predicting no change. They are those of ideal, clean faces, and can be many times the measured ones, above all on diamond, SiC and nitrides. Our DFT code often warns that a k-mesh, which is shifted off Γ, lacks the crystal's symmetry. For 107 bulk crystals with that warning, the HSE06 gaps were within 0.1 eV of VASP's. Its effect on the slabs is untested.", "warnings": ["Nothing tests how far the two crystals would react in time, or whether this interface could be grown. Other faces, endings or oxygen contents can give very different values."], "caution": "Some of these results are doubtful; see the notes after them.", "substrate": {"formula": "CsN3", "space_group": "I4/mcm", "lattice_lengths_A": [6.496, 6.496, 7.977], "face": "(110)", "cells_in_the_ending": 1, "outer_planes_before_relaxing": "Cs, N at 1.1 Å, N₄ at 2.3 Å (the cut goes through a plane of Cs₂, and leaves it partly filled, with Cs)", "on_the_relaxed_bare_face": "each element's outermost atom lies at a depth of 0.0 Å for Cs and 0.7 Å for N", "hse06_gap_eV": 5.4, "r2scan_rvv10_gap_without_spin_orbit_coupling_eV": 4.51, "spin_orbit_coupling_included": true, "bare_ionisation_energy_eV": 4.05, "bare_electron_affinity_eV": -1.35}, "film": {"formula": "WN", "space_group": "P-6m2", "lattice_lengths_A": [2.845, 2.845, 2.888], "face": "(10-10)", "cells_in_the_ending": 1, "outer_planes_before_relaxing": "N, W at 0.8 Å, N at 2.5 Å", "on_the_relaxed_bare_face": "each element's outermost atom lies at a depth of 0.0 Å for N and 0.7 Å for W", "note": "The lattice lengths are the unstrained crystal's, and the bare levels the strained film's.", "bare_work_function_eV": 5.1}, "fit": "14 cells of WN(10-10) on 3 of CsN₃(110), with [2-42-3] along [1-1-1], in 109.9 Å² and 236 atoms; the film is strained by +0.3% and −4.7% in the plane and +2.1% along its normal", "values": {"electron_barrier_eV": 4.85, "hole_barrier_eV": 0.55, "work_of_separation_J_per_m2": 0.22, "shortest_distance_across_A": 3.4, "interface_dipole_eV": 1.6}, "standard_errors": {}, "definitions": {"electron_barrier_eV": "The substrate's conduction edge less the Fermi level.", "hole_barrier_eV": "The Fermi level less the substrate's valence edge.", "work_of_separation_J_per_m2": "The energy to part the interface into two relaxed slabs, with the film still strained.", "shortest_distance_across_A": "The shortest distance between an atom of the substrate and one of the film.", "interface_dipole_eV": "How far joining raises the film's levels against the substrate's, from where a common vacuum level puts them."}, "search": ["the learned potential PET-MAD, with D3's dispersion, relaxed 32 placings, and has a work of separation of 0.26 J/m² for this one", "CsN₃ ends, before relaxing and in one cell of its face, in Cs, N at 1.1 Å, N₄ at 2.3 Å (the cut goes through a plane of Cs₂, and leaves it partly filled, with Cs)", "WN ends, before relaxing and in one cell of its face, in N, W at 0.8 Å, N at 2.5 Å"], "other_endings": [], "bonding": "shortest distance across 3.40 Å (N–Cs, the film's atom first); contacts within 1.17 times their covalent radii and 0.7 Å of both atoms' shortest: N–Cs 7.3 per nm² at 3.40–3.67 Å, W–Cs 2.7 per nm² at 3.81–3.94 Å", "structure": {"cell_A": [[6.084, 0.0, 0.0], [-2.562, 18.07, 0.0], [0.0, 0.0, 44.8]], "symbols": "Cs N N N N N N Cs Cs N N N N N N Cs Cs N N N N N N Cs Cs N N N N N N Cs Cs N N N N N N Cs Cs N N N N N N Cs Cs N N N N N N Cs Cs N N N N N N Cs Cs N N N N N N Cs Cs N N N N N N Cs Cs N N N N N N Cs Cs N N N N N N Cs W N W N W N W N W N W N W N W N W N W N W N W N W N W N W N W N W N W N W N W N W N W N W N W N W N W N W N W N W N W N W N W N W N W N W N W N W N W N W N W N W N W N W N W N W N W N W N W N W N W N W N W N W N W N W N W N W N W N W N W N W N W N W N W N W N W N W N W N W N W N", "substrate_atoms": 96, "positions_from_the_learned_potential_A": [[1.32, 1.48, 6.54], [0.86, 4.48, 7.33], [0.86, 4.5, 8.51], [4.36, 1.51, 8.67], [3.36, 2.14, 8.67], [5.35, 0.88, 8.67], [0.87, 4.51, 9.69], [3.91, 4.52, 10.84], [1.3, 1.51, 11.02], [4.35, 1.51, 12.06], [4.35, 1.51, 13.25], [0.88, 4.52, 13.25], [-0.01, 5.29, 13.25], [1.77, 3.74, 13.25], [4.35, 1.51, 14.43], [1.31, 1.51, 15.54], [3.92, 4.52, 15.54], [0.88, 4.52, 16.66], [0.88, 4.52, 17.84], [4.35, 1.51, 17.84], [3.46, 2.28, 17.84], [5.24, 0.73, 17.84], [0.88, 4.52, 19.02], [3.91, 4.52, 20.11], [1.29, 1.51, 20.37], [4.32, 1.51, 21.3], [4.27, 1.52, 22.49], [0.86, 4.51, 22.4], [-0.17, 5.09, 22.41], [1.88, 3.93, 22.38], [4.21, 1.53, 23.65], [3.87, 4.54, 24.65], [0.46, 7.5, 6.54], [0.0, 10.51, 7.33], [0.01, 10.52, 8.51], [3.5, 7.54, 8.67], [2.51, 8.16, 8.67], [4.49, 6.91, 8.67], [0.02, 10.53, 9.69], [3.06, 10.55, 10.84], [0.45, 7.53, 11.02], [3.5, 7.53, 12.06], [3.5, 7.53, 13.25], [0.03, 10.54, 13.25], [-0.87, 11.32, 13.25], [0.92, 9.76, 13.25], [3.5, 7.53, 14.43], [0.45, 7.53, 15.54], [3.07, 10.54, 15.54], [0.03, 10.54, 16.66], [0.03, 10.54, 17.84], [3.5, 7.53, 17.84], [2.6, 8.31, 17.84], [4.39, 6.75, 17.84], [0.03, 10.54, 19.02], [3.08, 10.55, 20.11], [0.46, 7.52, 20.37], [3.5, 7.53, 21.28], [3.53, 7.54, 22.46], [0.09, 10.52, 22.38], [-0.92, 11.12, 22.35], [1.1, 9.93, 22.41], [3.56, 7.54, 23.63], [3.17, 10.54, 24.6], [-0.39, 13.53, 6.54], [-0.85, 16.53, 7.33], [-0.84, 16.54, 8.51], [2.65, 13.56, 8.67], [1.66, 14.19, 8.67], [3.64, 12.93, 8.67], [-0.84, 16.56, 9.69], [2.2, 16.57, 10.84], [-0.4, 13.56, 11.02], [2.64, 13.55, 12.06], [2.64, 13.55, 13.25], [-0.83, 16.56, 13.25], [-1.72, 17.34, 13.25], [0.07, 15.79, 13.25], [2.64, 13.55, 14.43], [-0.4, 13.55, 15.54], [2.21, 16.56, 15.54], [-0.83, 16.56, 16.66], [-0.83, 16.56, 17.84], [2.64, 13.55, 17.84], [1.75, 14.33, 17.84], [3.54, 12.78, 17.84], [-0.83, 16.56, 19.02], [2.2, 16.57, 20.11], [-0.41, 13.55, 20.34], [2.64, 13.56, 21.3], [2.63, 13.56, 22.49], [-0.88, 16.56, 22.38], [-1.88, 17.16, 22.41], [0.13, 15.95, 22.35], [2.62, 13.56, 23.66], [2.11, 16.58, 24.58], [1.35, 16.12, 38.26], [3.18, 15.47, 37.49], [2.56, 16.76, 35.84], [-1.69, 16.11, 34.96], [1.35, 16.11, 33.32], [3.18, 15.47, 32.45], [2.56, 16.76, 30.8], [-1.69, 16.11, 29.98], [1.35, 16.11, 28.34], [3.18, 15.47, 27.59], [2.63, 7.08, 38.26], [4.46, 6.44, 37.49], [3.84, 7.73, 35.84], [-0.41, 7.08, 34.96], [2.63, 7.08, 33.32], [4.46, 6.43, 32.45], [3.84, 7.72, 30.8], [-0.41, 7.08, 29.98], [2.63, 7.08, 28.32], [4.46, 6.42, 27.59], [3.87, 4.5, 38.26], [-0.39, 3.86, 37.49], [5.08, 5.14, 35.84], [0.82, 4.5, 34.96], [3.87, 4.5, 33.32], [-0.39, 3.85, 32.45], [5.08, 5.14, 30.8], [0.82, 4.5, 29.97], [3.87, 4.5, 28.34], [-0.39, 3.85, 27.59], [5.1, 1.92, 38.26], [0.85, 1.27, 37.49], [0.23, 2.56, 35.84], [2.06, 1.92, 34.96], [5.1, 1.92, 33.32], [0.85, 1.27, 32.45], [0.23, 2.56, 30.8], [2.06, 1.92, 29.98], [5.11, 1.91, 28.32], [0.85, 1.26, 27.6], [-2.31, 17.41, 38.26], [-0.48, 16.76, 37.49], [-1.1, 18.05, 35.84], [0.73, 17.41, 34.96], [-2.31, 17.41, 33.32], [-0.48, 16.76, 32.45], [-1.1, 18.05, 30.8], [0.73, 17.41, 29.98], [-2.3, 17.41, 28.33], [-0.47, 16.75, 27.59], [2.59, 13.54, 38.26], [-1.67, 12.89, 37.49], [3.8, 14.18, 35.84], [-0.46, 13.53, 34.96], [2.59, 13.53, 33.32], [-1.67, 12.89, 32.45], [3.8, 14.18, 30.8], [-0.46, 13.53, 29.98], [2.59, 13.53, 28.32], [-1.67, 12.88, 27.6], [3.82, 10.96, 38.26], [-0.43, 10.31, 37.49], [-1.05, 11.6, 35.84], [0.78, 10.95, 34.96], [3.82, 10.95, 33.32], [-0.43, 10.31, 32.45], [-1.05, 11.6, 30.8], [0.78, 10.95, 29.98], [3.83, 10.95, 28.34], [-0.44, 10.3, 27.6], [-1.03, 8.38, 38.26], [0.8, 7.73, 37.49], [0.18, 9.02, 35.84], [2.01, 8.37, 34.96], [-1.03, 8.37, 33.32], [0.8, 7.72, 32.45], [0.18, 9.01, 30.8], [2.01, 8.37, 29.98], [-1.02, 8.37, 28.32], [0.8, 7.72, 27.59], [0.21, 5.79, 38.26], [2.04, 5.15, 37.49], [1.42, 6.44, 35.84], [3.25, 5.79, 34.96], [0.21, 5.79, 33.32], [2.04, 5.14, 32.45], [1.42, 6.43, 30.8], [3.25, 5.79, 29.98], [0.21, 5.79, 28.32], [2.04, 5.13, 27.59], [1.44, 3.21, 38.26], [3.27, 2.56, 37.49], [2.65, 3.85, 35.84], [4.48, 3.21, 34.96], [1.44, 3.21, 33.32], [3.27, 2.56, 32.45], [2.65, 3.85, 30.8], [4.48, 3.2, 29.98], [1.44, 3.2, 28.32], [3.28, 2.56, 27.59], [2.68, 0.63, 38.26], [1.94, 18.05, 37.49], [3.89, 1.27, 35.84], [5.72, 0.63, 34.96], [2.68, 0.63, 33.32], [1.94, 18.05, 32.45], [3.89, 1.27, 30.8], [5.72, 0.62, 29.98], [2.68, 0.63, 28.32], [1.95, 18.04, 27.59], [-1.07, 14.83, 38.26], [0.76, 14.18, 37.49], [0.14, 15.47, 35.84], [1.97, 14.82, 34.96], [-1.07, 14.82, 33.32], [0.76, 14.18, 32.45], [0.14, 15.47, 30.8], [1.97, 14.82, 29.98], [-1.07, 14.82, 28.32], [0.76, 14.17, 27.59], [0.16, 12.25, 38.26], [1.99, 11.6, 37.49], [1.37, 12.89, 35.84], [3.2, 12.24, 34.96], [0.16, 12.24, 33.32], [1.99, 11.6, 32.45], [1.37, 12.89, 30.8], [3.2, 12.24, 29.98], [0.16, 12.24, 28.32], [2.0, 11.58, 27.59], [1.4, 9.67, 38.26], [3.23, 9.02, 37.49], [2.61, 10.31, 35.84], [4.44, 9.66, 34.96], [1.4, 9.66, 33.32], [3.23, 9.01, 32.45], [2.61, 10.3, 30.8], [4.44, 9.66, 29.98], [1.39, 9.66, 28.32], [3.23, 9.02, 27.59]], "relaxed_positions_A": [[1.32, 1.48, 6.54], [0.86, 4.48, 7.33], [0.86, 4.5, 8.51], [4.36, 1.51, 8.67], [3.36, 2.14, 8.67], [5.35, 0.88, 8.67], [0.87, 4.51, 9.69], [3.91, 4.52, 10.84], [1.3, 1.51, 11.02], [4.35, 1.51, 12.06], [4.35, 1.51, 13.25], [0.88, 4.52, 13.25], [-0.01, 5.29, 13.25], [1.77, 3.74, 13.25], [4.35, 1.51, 14.43], [1.31, 1.51, 15.54], [3.92, 4.52, 15.54], [0.88, 4.52, 16.66], [0.88, 4.52, 17.84], [4.35, 1.51, 17.84], [3.46, 2.28, 17.84], [5.24, 0.73, 17.84], [0.88, 4.52, 19.02], [3.92, 4.52, 20.05], [1.29, 1.5, 20.3], [4.33, 1.51, 21.34], [4.31, 1.51, 22.53], [0.86, 4.52, 22.37], [-0.15, 5.12, 22.38], [1.87, 3.91, 22.36], [4.28, 1.52, 23.7], [3.88, 4.53, 24.53], [0.46, 7.5, 6.54], [0.0, 10.51, 7.33], [0.01, 10.52, 8.51], [3.5, 7.54, 8.67], [2.51, 8.16, 8.67], [4.49, 6.91, 8.67], [0.02, 10.53, 9.69], [3.06, 10.55, 10.84], [0.45, 7.53, 11.02], [3.5, 7.53, 12.06], [3.5, 7.53, 13.25], [0.03, 10.54, 13.25], [-0.87, 11.32, 13.25], [0.92, 9.76, 13.25], [3.5, 7.53, 14.43], [0.45, 7.53, 15.54], [3.07, 10.54, 15.54], [0.03, 10.54, 16.66], [0.03, 10.54, 17.84], [3.5, 7.53, 17.84], [2.6, 8.31, 17.84], [4.39, 6.75, 17.84], [0.03, 10.54, 19.02], [3.07, 10.54, 20.05], [0.46, 7.53, 20.31], [3.5, 7.53, 21.34], [3.52, 7.54, 22.52], [0.08, 10.53, 22.37], [-0.92, 11.15, 22.34], [1.08, 9.91, 22.4], [3.54, 7.54, 23.69], [3.15, 10.56, 24.51], [-0.39, 13.53, 6.54], [-0.85, 16.53, 7.33], [-0.84, 16.54, 8.51], [2.65, 13.56, 8.67], [1.66, 14.19, 8.67], [3.64, 12.93, 8.67], [-0.84, 16.56, 9.69], [2.2, 16.57, 10.84], [-0.4, 13.56, 11.02], [2.64, 13.55, 12.06], [2.64, 13.55, 13.25], [-0.83, 16.56, 13.25], [-1.72, 17.34, 13.25], [0.07, 15.79, 13.25], [2.64, 13.55, 14.43], [-0.4, 13.55, 15.54], [2.21, 16.56, 15.54], [-0.83, 16.56, 16.66], [-0.83, 16.56, 17.84], [2.64, 13.55, 17.84], [1.75, 14.33, 17.84], [3.54, 12.78, 17.84], [-0.83, 16.56, 19.02], [2.21, 16.56, 20.06], [-0.4, 13.55, 20.28], [2.64, 13.55, 21.36], [2.64, 13.56, 22.55], [-0.87, 16.57, 22.37], [-1.87, 17.19, 22.4], [0.13, 15.95, 22.34], [2.63, 13.56, 23.72], [2.13, 16.57, 24.51], [1.35, 16.12, 38.25], [3.18, 15.47, 37.49], [2.56, 16.76, 35.83], [-1.69, 16.11, 34.95], [1.35, 16.11, 33.32], [3.18, 15.47, 32.45], [2.56, 16.76, 30.8], [-1.69, 16.11, 29.99], [1.35, 16.11, 28.34], [3.18, 15.47, 27.57], [2.63, 7.08, 38.25], [4.46, 6.43, 37.49], [3.84, 7.72, 35.83], [-0.41, 7.08, 34.95], [2.63, 7.08, 33.32], [4.46, 6.43, 32.45], [3.84, 7.72, 30.79], [-0.41, 7.08, 29.98], [2.63, 7.08, 28.31], [4.46, 6.43, 27.57], [3.87, 4.5, 38.25], [-0.39, 3.85, 37.49], [5.08, 5.14, 35.83], [0.82, 4.5, 34.95], [3.87, 4.5, 33.32], [-0.39, 3.85, 32.45], [5.08, 5.14, 30.79], [0.83, 4.5, 29.99], [3.87, 4.5, 28.34], [-0.39, 3.85, 27.57], [5.1, 1.92, 38.25], [0.85, 1.27, 37.49], [0.23, 2.56, 35.83], [2.06, 1.91, 34.95], [5.1, 1.91, 33.32], [0.85, 1.27, 32.45], [0.23, 2.56, 30.8], [2.06, 1.91, 29.98], [5.1, 1.91, 28.32], [0.85, 1.27, 27.57], [-2.31, 17.41, 38.25], [-0.48, 16.76, 37.49], [-1.1, 18.05, 35.83], [0.73, 17.4, 34.95], [-2.31, 17.4, 33.32], [-0.48, 16.76, 32.45], [-1.1, 18.05, 30.79], [0.73, 17.41, 29.99], [-2.31, 17.4, 28.33], [-0.48, 16.76, 27.57], [2.59, 13.54, 38.25], [-1.67, 12.89, 37.49], [3.8, 14.18, 35.83], [-0.46, 13.53, 34.95], [2.59, 13.53, 33.32], [-1.67, 12.88, 32.45], [3.8, 14.18, 30.79], [-0.46, 13.53, 29.98], [2.59, 13.53, 28.31], [-1.67, 12.88, 27.57], [3.82, 10.95, 38.25], [-0.43, 10.31, 37.49], [-1.05, 11.6, 35.83], [0.78, 10.95, 34.95], [3.82, 10.95, 33.32], [-0.43, 10.3, 32.45], [-1.05, 11.59, 30.79], [0.78, 10.95, 29.99], [3.82, 10.95, 28.34], [-0.44, 10.3, 27.57], [-1.03, 8.37, 38.25], [0.8, 7.72, 37.49], [0.18, 9.01, 35.83], [2.01, 8.37, 34.95], [-1.03, 8.37, 33.32], [0.8, 7.72, 32.45], [0.19, 9.01, 30.8], [2.02, 8.37, 29.99], [-1.03, 8.37, 28.32], [0.8, 7.72, 27.57], [0.21, 5.79, 38.25], [2.04, 5.14, 37.49], [1.42, 6.43, 35.83], [3.25, 5.79, 34.95], [0.21, 5.79, 33.32], [2.04, 5.14, 32.45], [1.42, 6.43, 30.8], [3.25, 5.8, 29.99], [0.21, 5.79, 28.32], [2.04, 5.14, 27.57], [1.44, 3.21, 38.25], [3.27, 2.56, 37.49], [2.65, 3.85, 35.83], [4.48, 3.2, 34.95], [1.44, 3.2, 33.32], [3.27, 2.56, 32.45], [2.66, 3.85, 30.8], [4.49, 3.19, 29.99], [1.44, 3.2, 28.32], [3.27, 2.56, 27.57], [2.68, 0.63, 38.25], [1.94, 18.05, 37.49], [3.89, 1.27, 35.83], [5.72, 0.62, 34.95], [2.68, 0.62, 33.32], [1.94, 18.05, 32.45], [3.89, 1.27, 30.79], [5.72, 0.63, 29.99], [2.68, 0.63, 28.32], [1.95, 18.04, 27.57], [-1.07, 14.83, 38.25], [0.76, 14.18, 37.49], [0.14, 15.47, 35.83], [1.97, 14.82, 34.95], [-1.07, 14.82, 33.32], [0.76, 14.17, 32.45], [0.14, 15.47, 30.79], [1.97, 14.81, 29.99], [-1.07, 14.82, 28.32], [0.76, 14.18, 27.57], [0.16, 12.24, 38.25], [1.99, 11.6, 37.49], [1.37, 12.89, 35.83], [3.2, 12.24, 34.95], [0.16, 12.24, 33.32], [1.99, 11.59, 32.45], [1.37, 12.88, 30.79], [3.2, 12.25, 29.99], [0.16, 12.24, 28.32], [1.99, 11.59, 27.57], [1.4, 9.66, 38.25], [3.23, 9.02, 37.49], [2.61, 10.3, 35.83], [4.44, 9.66, 34.95], [1.4, 9.66, 33.32], [3.23, 9.01, 32.45], [2.61, 10.3, 30.8], [4.44, 9.65, 29.99], [1.4, 9.66, 28.32], [3.23, 9.02, 27.57]], "largest_force_eV_per_A": 0.017}, "notes_on_the_results": {"warnings": ["CsN₃'s bare levels, and so the dipole, are those of its partly filled plane, and may be far from a real surface's. So may the line-up, where the crystals hardly bond."]}, "run_times": ["structure search with the learned potential PET-MAD and D3 (236 atoms): 823 s on 16 vCPUs (AMD EPYC).", "r²SCAN+rVV10 potentials and edges of a bulk crystal in our DFT code (8 atoms): 6 s on 16 vCPUs (AMD EPYC).", "HSE06 band edges of a bulk crystal in our DFT code (8 atoms): 7 s on 16 vCPUs (AMD EPYC).", "r²SCAN+rVV10 relaxation of a slab in our DFT code, 3 runs (96 to 236 atoms): 131 to 1,598 s each on 16 vCPUs (AMD EPYC).", "r²SCAN+rVV10 single point of a slab in our DFT code (236 atoms): 598 s on 60 vCPUs (AMD EPYC).", "r²SCAN+rVV10 single point of a slab in our DFT code, 2 runs (96 to 140 atoms): 72 to 196 s each on 16 vCPUs (AMD EPYC)."]}